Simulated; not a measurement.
{"formula": "Rb4K2Be2O5", "space_group": "C2/m", "property": "Bader charges", "method": {"name": "r²SCAN, with Bader's analysis of the density", "program": "our DFT code", "known_error": "In our tests on over 100 crystals, our DFT code's and VASP's mean charges of an element differed by 0.01 e in the median, and by about 0.3 e at most, in perchlorates, where our DFT code's match a calculation with all the electrons."}, "notes": ["Sites are numbered by element in the order of the structure's list, and are given only where an element's atoms differ by 0.05 e or more.", "A Bader charge is not an oxidation state: in a salt it's usually smaller, and in an alloy it also counts how the atoms share the space.", "Our own script averages the atoms' charges, and gives any maximum of the density on a bond between two like atoms of a non-metal or metalloid to those atoms.", "The remaining notes are on the crystal's structure and ground state.", "The gap in r²SCAN is typically 20 to 30% too narrow, by our tests."], "structure": {"cell": {"a": 6.582, "b": 11.31, "c": 6.486, "beta": 95.87}, "sites": [["Rb", "4g", 0, 0.2429, 0], ["Rb", "4i", 0.3393, 0, 0.682], ["K", "4h", 0, 0.2264, 0.5], ["Be", "4i", 0.1792, 0, 0.1864], ["O", "2a", 0, 0, 0], ["O", "8j", 0.2316, 0.3803, 0.7211]], "relaxed_in": "r²SCAN", "starting_structure": "a guess, made by putting other elements into another crystal's structure, and relaxing or resizing it with learned potentials"}, "values": {"mean_charges_e": {"Rb": 0.8, "K": 0.8, "Be": 1.73, "O": -1.65}, "charges_of_unlike_sites_e": {"O1": -1.72, "O2": -1.63}, "mean_basin_volumes_Å3": {"Rb": 25.4, "K": 19.0, "Be": 1.8, "O": 19.4}}, "ground_state": {"method": "r²SCAN", "program": "our DFT code", "energy_above_hull_meV_per_atom": 7, "magnetic_order": "none"}, "run_times": {"this_property": ["Our DFT code, r²SCAN single point with Bader charges (13 atoms, 180 k-points): 20 s on 4 vCPUs (AMD EPYC)."]}}